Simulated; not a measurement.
{"formula": "CsLi3At4", "space_group": "Pm", "property": "orbital make-up of the electronic states", "method": {"name": "r²SCAN+rVV10, with Löwdin's projections of the states", "program": "our DFT code", "known_error": "In our tests on 61 crystals, our DFT code and VASP agreed within 0.05 eV on a centre and 1 point on a share nine times in ten, but another choice of orbitals often changes a share by 10 to 60% of itself, and typically moves a centre by 0.1 eV, or by 0.3 for an early metal's d and 0.7 for a metal's p."}, "notes": ["Our DFT code projects the states on free atoms' orbitals, made orthogonal by Löwdin's method, and our own script averages over energy, so counts and shares are approximate.", "A shell's centre is the mean energy of the middle 80% of its filled states, over all its element's atoms, and its marks are the means around their 10% and 90% points. Its count includes its share of the bonds, so a formally empty shell has one too.", "Energies are from the valence-band top, and states are counted down to −17 eV. A shell may have gaps between its marks, so its centre is a mean and needn't be a level. Weight in a distant band can pull a mark far out, and the centre too.", "The shares of the highest filled and the lowest empty state are means over any states that are degenerate with them. Those within 0.3 eV can differ, since a flatter band nearby can outweigh that state.", "The empty d shell of Cs isn't projected on, so the other atoms' shares take in part of that weight.", "These states are calculated without spin–orbit coupling, which would split At 6p and Cs 5p.", "The remaining notes are on the crystal's structure and ground state.", "Nearly all the compounds of At from which the hull is built are copies of like elements' compounds, so a missing competing phase is likelier than usual.", "Spin–orbit coupling, left out unless a result names it, is strong in At. In our r²SCAN tests it raised four astatides' formation energies by 0.2 eV per At atom, lowered KAtF₄'s by as much, and narrowed the astatides' gaps by up to 0.9 eV.", "The gap in r²SCAN+rVV10 is typically 20 to 30% too narrow, by our tests.", "With spin–orbit coupling a gap in r²SCAN+rVV10 is usually too narrow, so it needn't be nearer the real one than the gap without."], "caution": "Some of these results are doubtful; see the notes after them.", "values": {"filled_shells": {"Cs 5p": {"electrons_per_atom": 6.0, "centre_eV": -7.77, "lower_mark_eV": -7.9, "upper_mark_eV": -7.7}, "At 6p": {"electrons_per_atom": 5.7, "centre_eV": -1.15, "lower_mark_eV": -2.1, "upper_mark_eV": -0.4}}, "shares_within_0.3_eV_of_the_valence_band_top_percent": {"At 6p": 99, "the rest": 1}, "shares_within_0.3_eV_of_the_conduction_band_bottom_percent": {"At 6p": 3, "the rest": 97}, "shares_of_the_highest_filled_state_percent": {"At 6p": 99, "the rest": 1}, "shares_of_the_lowest_empty_state_percent": {"the rest": 100}}, "structure": {"cell": {"a": 11.142, "b": 4.747, "c": 11.85, "beta": 92.56}, "sites": [["Cs", "1a", 0, 0, 0], ["Cs", "1a", 0.4398, 0, 0.1504], ["Li", "1a", 0.1112, 0, 0.3638], ["Li", "1a", 0.4895, 0, 0.5337], ["Li", "1a", 0.8475, 0, 0.6384], ["Li", "1b", 0.2004, 0.5, 0.6946], ["Li", "1b", 0.5638, 0.5, 0.8622], ["Li", "1b", 0.754, 0.5, 0.309], ["At", "1a", 0.2421, 0, 0.572], ["At", "1a", 0.6198, 0, 0.7423], ["At", "1a", 0.8616, 0, 0.3981], ["At", "1b", 0.1551, 0.5, 0.2352], ["At", "1b", 0.3155, 0.5, 0.9103], ["At", "1b", 0.5262, 0.5, 0.4071], ["At", "1b", 0.7182, 0.5, 0.0684], ["At", "1b", 0.9513, 0.5, 0.7352]], "relaxed_in": "r²SCAN+rVV10", "starting_structure": "a guess, made by putting other elements into another crystal's structure, with its cell estimated from like compounds, by learned potentials and a fit to DFT's volumes"}, "ground_state": {"method": "r²SCAN+rVV10", "program": "our DFT code", "energy_above_hull_meV_per_atom": 12, "magnetic_order": "none"}, "notes_on_the_results": {"notes": ["The highest energy at which Cs 5p holds most of the states is −7.59 eV, and the next band begins 5.15 eV above that.", "The rest of the states lies in shells that aren't named, such as most elements' outer s, or in no orbital, as between the atoms. At the conduction-band bottom it is so large that the named shells are a poor description. Most metals' empty p shells aren't projected on, so their neighbours' counts and shares take in part of that weight."]}, "run_times": {"this_property": ["Our DFT code, r²SCAN+rVV10 single point with density of states (16 atoms, 54 k-points, 300-point k-mesh for the density of states): 1.9 min on 16 vCPUs (Intel Xeon)."]}}